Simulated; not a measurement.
{"material": "Pca2₁ ZrO₂(100) on I-43d Sc₄C₃(100)", "family": "junctions of semiconductors and insulators", "design": {"substrate": "Sc4C3", "film": "ZrO2 Pca2_1", "fit": 1}, "method": "One abrupt interface between two stoichiometric slabs in vacuum, at 0 K, with the film strained to the substrate. Indices are on the axes of each space group's standard setting. Each crystal was relaxed beforehand in r²SCAN+rVV10 in VASP. The learned potential PET-MAD ranked its faces and endings, and with D3 chose the arrangement, and but for magnetic metals and some other magnets set the film's thinning and inner displacements and each slab's far face, which DFT holds as they are. r²SCAN+rVV10 in our DFT code (PAW, 480 eV, dipole correction) relaxed up to 6 Å on each side of the interface, and the same atoms of each slab alone, for up to three pairs of endings. The values are those of the pair with the highest work of separation less the cost of its two cuts, which is the potential's less what the bare slabs gain in DFT. That pair's bare substrate is then looked up in a table, made once beforehand, of the slabs that this library's calculations relaxed for the same cut of that face. The lowest in the same cell and on the same k-mesh is taken, unless one on another mesh, or in a smaller cell that tiles this one, is clearly lower. Any with more paired anions is passed over. The table's slab is run as it stands, in this cell and on this k-mesh, and here it's 0.25 J/m² lower than the search's own. So the work of separation, the substrate's bare levels and the dipole are that slab's. The bare film is the search's own, and may not be its lowest. The field that carries the joined cell's band edges to the interface is still fitted with the search's own slab. Band edges are those of the unstrained bulk crystals in HSE06, plus any spin–orbit shift, lined up by the atoms' potentials in each slab's middle, and followed to the interface along any field there. The spin–orbit shifts of ZrO₂ are from r²SCAN in VASP.", "check_against_measurements": {"summary": "The valence offsets were compared with published measurements on 103 pairs, whatever face was measured, and the conduction offsets on 40, many of them derived from measured gaps. They were 0.91 and 0.93 eV off (root mean square). Half of the valence offsets were within 0.38 eV, but 19 missed by over 1 eV, and the worst by 3.9 eV. Sorted afterwards, those with a face that is said to be made neutral by a partly filled plane, or with a warning of a field, did no better than predicting no change, and those with a gap of over 6 eV were about 1.2 eV off. The work and the dipole are unchecked. About a fifth of the library was added after this comparison: most of its magnets, ordered alloys and semimetals, every crystal of over 24 atoms, and those with Pr, Nd or a noble gas.", "properties": {"valence offset": {"bar": "missed, with a mean error in a change of 0.92 eV, against a bar of 0.35 and 1.76 for predicting no change", "least_change_taken_as_resolved": "0.95 eV"}, "conduction offset": {"bar": "missed, with a mean error in a change of 0.70 eV, against a bar of 0.35 and 1.42 for predicting no change", "least_change_taken_as_resolved": "0.95 eV"}}}, "warnings": ["Nothing tests how far the two crystals would react in time, or whether this interface could be grown. Other faces, endings or oxygen contents can give very different values."], "caution": "Some of these results are doubtful; see the notes after them.", "substrate": {"formula": "Sc4C3", "space_group": "I-43d", "lattice_lengths_A": [7.194, 7.194, 7.194], "face": "(100)", "cells_in_the_ending": 1, "outer_planes_before_relaxing": "C, Sc₂ at 0.4 Å, C at 0.9 Å, Sc₂ at 1.4 Å (the cut goes through a plane of C₂, and leaves it partly filled, with C)", "on_the_relaxed_bare_face": "each element's outermost atom lies at a depth of 0.0 Å for Sc and 0.9 Å for C", "hse06_gap_eV": 0.97, "r2scan_rvv10_gap_without_spin_orbit_coupling_eV": 0.53, "spin_orbit_coupling_included": false, "bare_ionisation_energy_eV": 3.13, "bare_electron_affinity_eV": 2.16}, "film": {"formula": "ZrO2", "space_group": "Pca2_1", "lattice_lengths_A": [5.272, 5.064, 5.085], "face": "(100)", "cells_in_the_ending": 1, "outer_planes_before_relaxing": "O, O at 0.5 Å, Zr at 1.1 Å, Zr at 1.4 Å (the cut goes through a plane of O₂, and leaves it partly filled, with O)", "on_the_relaxed_bare_face": "each element's outermost atom lies at a depth of 0.0 Å for O and 0.9 Å for Zr", "note": "The lattice lengths are the unstrained crystal's, and the bare levels the strained film's.", "hse06_gap_eV": 5.5, "r2scan_rvv10_gap_without_spin_orbit_coupling_eV": 4.39, "spin_orbit_coupling_included": true, "bare_ionisation_energy_eV": 8.55, "bare_electron_affinity_eV": 3.04}, "fit": "2 cells of ZrO₂(100) on 1 of Sc₄C₃(100), with [01-1] along [001], in 51.8 Å² and 175 atoms; the film is strained by +0.4% and +0.0% in the plane and +0.0% along its normal", "values": {"valence_offset_eV": -3.87, "conduction_offset_eV": 0.66, "work_of_separation_J_per_m2": null, "shortest_distance_across_A": 2.01, "interface_dipole_eV": 1.55, "alignment": "straddling (type I), with the lower conduction edge in Sc₄C₃ and the higher valence edge in Sc₄C₃"}, "standard_errors": {}, "definitions": {"valence_offset_eV": "The film's valence edge less the substrate's.", "conduction_offset_eV": "The film's conduction edge less the substrate's.", "work_of_separation_J_per_m2": "The energy to part the interface into two relaxed slabs, with the film still strained.", "shortest_distance_across_A": "The shortest distance between an atom of the substrate and one of the film.", "interface_dipole_eV": "How far joining raises the film's levels against the substrate's, from where a common vacuum level puts them."}, "search": ["Sc₄C₃ ends, before relaxing and in one cell of its face, in C, Sc₂ at 0.4 Å, C at 0.9 Å, Sc₂ at 1.4 Å (the cut goes through a plane of C₂, and leaves it partly filled, with C)", "ZrO₂ ends, before relaxing and in one cell of its face, in O, O at 0.5 Å, Zr at 1.1 Å, Zr at 1.4 Å (the cut goes through a plane of O₂, and leaves it partly filled, with O)"], "other_endings": [], "bonding": "shortest distance across 2.01 Å (O–Sc, the film's atom first); contacts within 1.17 times their covalent radii and 0.7 Å of both atoms' shortest: O–Sc 9.7 per nm² at 2.01–2.28 Å, Zr–C 5.8 per nm² at 2.23–2.62 Å", "structure": {"cell_A": [[7.194, 0.0, 0.0], [0.0, 7.194, 0.0], [0.0, 0.0, 56.0]], "symbols": "C Sc Sc C Sc Sc C C Sc Sc C Sc Sc C C Sc Sc C Sc Sc C C Sc Sc C Sc Sc C C Sc Sc C Sc Sc C C Sc Sc C Sc Sc C C Sc Sc C Sc Sc C C Sc Sc C Sc Sc C C Sc Sc C Sc Sc C C Sc Sc C Sc Sc C C Sc Sc C Sc Sc C C Sc Sc C Sc Sc C C Sc Sc C Sc Sc C O O Zr Zr O O O O Zr Zr O O O O Zr Zr O O O O Zr Zr O O O O Zr Zr O O O O Zr Zr O O O O Zr Zr O O O O Zr Zr O O O O Zr Zr O O O O Zr Zr O O O O Zr Zr O O O O Zr Zr O O O O Zr Zr O O O O Zr Zr O O", "substrate_atoms": 91, "positions_from_the_learned_potential_A": [[6.37, 4.83, 7.61], [4.6, 5.8, 7.06], [6.26, 2.55, 7.53], [5.19, 0.57, 7.94], [3.02, 0.51, 8.56], [0.07, 6.89, 8.21], [2.95, 5.46, 8.73], [0.98, 1.9, 8.56], [3.4, 3.33, 9.17], [0.57, 4.15, 9.2], [5.49, 3.53, 9.94], [5.12, 5.69, 10.08], [5.67, 1.4, 10.24], [3.5, 1.03, 10.62], [0.06, 6.43, 10.44], [1.33, 1.52, 10.85], [2.22, 5.86, 10.93], [1.81, 3.69, 11.32], [6.8, 3.94, 11.98], [3.95, 3.26, 11.99], [6.37, 1.78, 12.39], [4.54, 5.43, 12.31], [6.83, 6.83, 12.7], [3.96, 0.36, 12.7], [1.8, 0.0, 13.23], [1.44, 2.16, 13.77], [2.16, 5.03, 13.77], [0.0, 4.5, 14.13], [3.6, 2.7, 14.13], [5.03, 5.03, 14.5], [5.76, 2.16, 14.5], [5.4, 0.0, 15.03], [3.24, 0.36, 15.57], [0.36, 6.83, 15.57], [2.7, 5.4, 15.93], [0.9, 1.8, 15.93], [3.24, 3.24, 16.29], [0.36, 3.96, 16.29], [5.4, 3.6, 16.83], [5.03, 5.76, 17.37], [5.76, 1.44, 17.37], [3.6, 0.9, 17.73], [0.0, 6.29, 17.73], [1.44, 1.44, 18.09], [2.16, 5.76, 18.09], [1.8, 3.6, 18.63], [6.83, 3.96, 19.17], [3.96, 3.24, 19.17], [6.29, 1.8, 19.53], [4.5, 5.4, 19.53], [6.83, 6.83, 19.89], [3.96, 0.36, 19.89], [1.8, 0.0, 20.43], [1.44, 2.16, 20.97], [2.16, 5.03, 20.97], [0.0, 4.5, 21.33], [3.6, 2.7, 21.33], [5.03, 5.03, 21.69], [5.76, 2.16, 21.69], [5.4, 0.0, 22.23], [3.24, 0.36, 22.76], [0.36, 6.83, 22.76], [2.7, 5.4, 23.13], [0.9, 1.8, 23.13], [3.24, 3.24, 23.49], [0.36, 3.96, 23.49], [5.4, 3.6, 24.03], [5.03, 5.76, 24.56], [5.76, 1.44, 24.56], [3.59, 0.88, 24.93], [7.19, 6.3, 24.89], [1.45, 1.45, 25.29], [2.17, 5.77, 25.23], [1.8, 3.62, 25.8], [6.81, 3.96, 26.31], [3.97, 3.16, 26.37], [6.28, 1.81, 26.75], [4.44, 5.35, 26.67], [6.8, 6.85, 27.02], [3.96, 0.3, 27.14], [1.77, 7.19, 27.71], [1.2, 2.28, 28.19], [2.22, 4.93, 27.95], [0.12, 4.52, 28.4], [3.51, 2.82, 28.51], [5.1, 4.85, 28.85], [5.66, 1.92, 29.27], [5.37, 7.02, 29.17], [2.96, 1.02, 29.86], [0.32, 6.48, 29.66], [0.81, 1.58, 30.42], [6.46, 3.23, 48.94], [6.39, 6.97, 48.76], [1.11, 6.88, 47.99], [4.61, 6.87, 47.84], [0.7, 5.14, 47.14], [1.0, 1.4, 46.89], [2.79, 6.79, 46.34], [6.02, 6.98, 46.03], [6.43, 5.02, 45.4], [6.51, 1.52, 45.12], [0.95, 5.63, 44.51], [4.79, 5.19, 44.11], [6.59, 3.4, 43.77], [6.33, 0.29, 43.32], [1.14, 6.91, 42.77], [4.62, 6.79, 42.45], [0.44, 5.2, 41.91], [0.95, 1.33, 41.4], [2.74, 6.72, 41.19], [5.84, 7.0, 40.69], [6.42, 4.99, 40.14], [6.53, 1.51, 39.82], [0.93, 5.69, 39.27], [4.8, 5.19, 38.76], [6.6, 3.39, 38.56], [6.33, 0.29, 38.05], [1.14, 6.91, 37.5], [4.62, 6.79, 37.18], [0.44, 5.2, 36.63], [0.95, 1.34, 36.1], [2.73, 6.71, 35.94], [5.87, 6.99, 35.4], [6.43, 5.03, 34.86], [6.54, 1.51, 34.52], [0.99, 5.66, 33.98], [4.76, 5.11, 33.5], [6.58, 3.34, 33.1], [6.33, 0.19, 32.77], [1.26, 7.03, 32.37], [4.75, 6.58, 31.77], [0.44, 5.37, 31.34], [2.76, 6.54, 30.92], [2.86, 6.83, 48.94], [2.8, 3.37, 48.76], [4.71, 3.29, 47.99], [1.02, 3.27, 47.84], [4.29, 1.55, 47.14], [4.6, 5.0, 46.89], [6.38, 3.19, 46.34], [2.42, 3.38, 46.03], [2.83, 1.42, 45.4], [2.91, 5.12, 45.12], [4.55, 2.04, 44.51], [1.19, 1.59, 44.11], [2.99, 6.99, 43.77], [2.73, 3.89, 43.32], [4.74, 3.31, 42.77], [1.02, 3.19, 42.45], [4.04, 1.6, 41.91], [4.54, 4.92, 41.4], [6.34, 3.13, 41.19], [2.24, 3.4, 40.69], [2.82, 1.4, 40.14], [2.94, 5.11, 39.82], [4.53, 2.09, 39.27], [1.2, 1.6, 38.76], [3.0, 6.99, 38.56], [2.73, 3.89, 38.05], [4.74, 3.31, 37.5], [1.02, 3.19, 37.18], [4.04, 1.6, 36.63], [4.56, 4.94, 36.11], [6.36, 3.15, 35.84], [2.27, 3.41, 35.38], [2.82, 1.39, 34.91], [2.96, 5.14, 34.59], [4.54, 2.1, 34.04], [1.21, 1.6, 33.51], [3.15, 7.06, 33.36], [2.67, 3.82, 32.62], [4.59, 3.25, 32.32], [0.91, 3.37, 31.76], [4.48, 1.58, 31.16], [4.99, 4.65, 30.91]], "relaxed_positions_A": [[6.37, 4.83, 7.61], [4.6, 5.8, 7.06], [6.26, 2.55, 7.53], [5.19, 0.57, 7.94], [3.02, 0.51, 8.56], [0.07, 6.89, 8.21], [2.95, 5.46, 8.73], [0.98, 1.9, 8.56], [3.4, 3.33, 9.17], [0.57, 4.15, 9.2], [5.49, 3.53, 9.94], [5.12, 5.69, 10.08], [5.67, 1.4, 10.24], [3.5, 1.03, 10.62], [0.06, 6.43, 10.44], [1.33, 1.52, 10.85], [2.22, 5.86, 10.93], [1.81, 3.69, 11.32], [6.8, 3.94, 11.98], [3.95, 3.26, 11.99], [6.37, 1.78, 12.39], [4.54, 5.43, 12.31], [6.83, 6.83, 12.7], [3.96, 0.36, 12.7], [1.8, 0.0, 13.23], [1.44, 2.16, 13.77], [2.16, 5.03, 13.77], [0.0, 4.5, 14.13], [3.6, 2.7, 14.13], [5.03, 5.03, 14.5], [5.76, 2.16, 14.5], [5.4, 0.0, 15.03], [3.24, 0.36, 15.57], [0.36, 6.83, 15.57], [2.7, 5.4, 15.93], [0.9, 1.8, 15.93], [3.24, 3.24, 16.29], [0.36, 3.96, 16.29], [5.4, 3.6, 16.83], [5.03, 5.76, 17.37], [5.76, 1.44, 17.37], [3.6, 0.9, 17.73], [0.0, 6.29, 17.73], [1.44, 1.44, 18.09], [2.16, 5.76, 18.09], [1.8, 3.6, 18.63], [6.83, 3.96, 19.17], [3.96, 3.24, 19.17], [6.29, 1.8, 19.53], [4.5, 5.4, 19.53], [6.83, 6.83, 19.89], [3.96, 0.36, 19.89], [1.8, 0.0, 20.43], [1.44, 2.16, 20.97], [2.16, 5.03, 20.97], [0.0, 4.5, 21.33], [3.6, 2.7, 21.33], [5.03, 5.03, 21.69], [5.76, 2.16, 21.69], [5.4, 0.0, 22.23], [3.24, 0.36, 22.76], [0.36, 6.83, 22.76], [2.7, 5.4, 23.13], [0.9, 1.8, 23.13], [3.24, 3.24, 23.49], [0.36, 3.96, 23.49], [5.4, 3.6, 24.03], [5.03, 5.76, 24.56], [5.76, 1.44, 24.56], [3.59, 0.88, 24.94], [7.19, 6.29, 24.91], [1.45, 1.45, 25.29], [2.17, 5.77, 25.23], [1.79, 3.61, 25.8], [6.81, 3.96, 26.32], [3.98, 3.15, 26.36], [6.28, 1.81, 26.76], [4.46, 5.35, 26.68], [6.8, 6.86, 27.03], [3.95, 0.29, 27.15], [1.77, 7.19, 27.73], [1.2, 2.26, 28.18], [2.25, 4.9, 27.94], [0.13, 4.51, 28.41], [3.51, 2.81, 28.49], [5.13, 4.86, 28.86], [5.67, 1.92, 29.25], [5.4, 7.01, 29.21], [2.94, 1.06, 29.86], [0.36, 6.45, 29.65], [0.83, 1.6, 30.47], [6.46, 3.24, 48.95], [6.39, 6.98, 48.77], [1.11, 6.89, 48.0], [4.61, 6.88, 47.85], [0.69, 5.15, 47.15], [1.0, 1.41, 46.9], [2.78, 6.8, 46.36], [6.02, 6.99, 46.04], [6.43, 5.03, 45.41], [6.5, 1.54, 45.13], [0.95, 5.64, 44.53], [4.78, 5.2, 44.12], [6.58, 3.41, 43.79], [6.32, 0.31, 43.33], [1.14, 6.92, 42.78], [4.61, 6.8, 42.47], [0.44, 5.21, 41.92], [0.94, 1.34, 41.41], [2.74, 6.74, 41.21], [5.84, 7.01, 40.7], [6.41, 5.0, 40.15], [6.53, 1.53, 39.83], [0.93, 5.7, 39.28], [4.79, 5.2, 38.77], [6.59, 3.4, 38.57], [6.32, 0.31, 38.06], [1.14, 6.92, 37.51], [4.61, 6.8, 37.19], [0.44, 5.21, 36.65], [0.94, 1.34, 36.15], [2.73, 6.71, 35.97], [5.85, 7.0, 35.43], [6.41, 5.03, 34.85], [6.5, 1.51, 34.52], [0.97, 5.68, 34.01], [4.74, 5.13, 33.52], [6.55, 3.36, 33.14], [6.3, 0.21, 32.8], [1.26, 7.06, 32.37], [4.75, 6.6, 31.72], [0.44, 5.4, 31.37], [2.76, 6.56, 30.94], [2.86, 6.84, 48.95], [2.79, 3.38, 48.77], [4.7, 3.3, 48.0], [1.01, 3.28, 47.85], [4.29, 1.56, 47.15], [4.59, 5.01, 46.9], [6.38, 3.2, 46.36], [2.42, 3.39, 46.04], [2.83, 1.43, 45.41], [2.9, 5.13, 45.13], [4.54, 2.05, 44.53], [1.19, 1.6, 44.12], [2.99, 7.0, 43.79], [2.73, 3.9, 43.33], [4.73, 3.33, 42.78], [1.02, 3.2, 42.47], [4.03, 1.61, 41.92], [4.54, 4.94, 41.41], [6.34, 3.14, 41.21], [2.24, 3.41, 40.7], [2.82, 1.41, 40.15], [2.93, 5.12, 39.83], [4.53, 2.11, 39.28], [1.2, 1.61, 38.77], [2.99, 7.0, 38.57], [2.73, 3.9, 38.06], [4.73, 3.33, 37.51], [1.02, 3.2, 37.19], [4.03, 1.61, 36.65], [4.55, 4.95, 36.15], [6.35, 3.16, 35.87], [2.25, 3.43, 35.42], [2.8, 1.39, 34.91], [2.94, 5.15, 34.59], [4.52, 2.12, 34.07], [1.18, 1.62, 33.54], [3.13, 7.08, 33.39], [2.66, 3.84, 32.66], [4.58, 3.27, 32.33], [0.89, 3.39, 31.79], [4.48, 1.59, 31.17], [4.97, 4.65, 30.91]], "largest_force_eV_per_A": 0.074}, "notes_on_the_results": {"warnings": ["Alone, the slab of Sc₄C₃ has states deep in its gap, as a face that isn't fully reconstructed does. Its bare levels, the dipole and the work may therefore be far from a real surface's, and so may the line-up where the crystals hardly bond.", "ZrO₂'s bare levels, and so the dipole, are those of its partly filled plane, and may be far from a real surface's. So may the line-up, where the crystals hardly bond.", "The joined cell has rearranged, moving an atom of O in ZrO₂ by 2.7 Å, and another search could end elsewhere.", "Alone, the slab of Sc₄C₃ has rearranged, moving an atom of C by 2.2 Å. Its bare levels are that slab's, and the work is measured against it.", "The method joins the film to the table's slab again only where under 0.5 J/m² of work is left, so this joined cell is the search's own, and may not be the lowest. A lower one would have a higher work, and could have another line-up and dipole.", "The comparison with measurements had each search's own bare slabs and joined cell, so it doesn't test a work that is found this way."], "why_null": "Values of work_of_separation_J_per_m2 that aren't known to be sound are left out."}, "run_times": ["structure search with the learned potential PET-MAD and D3 (175 atoms): 541 s on 16 vCPUs (AMD EPYC).", "r²SCAN+rVV10 potentials and edges of a bulk crystal in our DFT code, 2 runs (12 to 14 atoms): 8 to 11 s each on 16 vCPUs (Intel Xeon).", "HSE06 band edges of a bulk crystal in our DFT code, 2 runs (12 to 14 atoms): 8 to 14 s each on 16 vCPUs (AMD EPYC).", "r²SCAN+rVV10 relaxation of a slab in our DFT code, 3 runs (84 to 175 atoms): 43 to 925 s each on 16 vCPUs (Intel Xeon).", "r²SCAN+rVV10 single point of a slab in our DFT code, 3 runs (84 to 175 atoms): 70 to 379 s each on 16 vCPUs (Intel Xeon).", "r²SCAN+rVV10 single point of the table's slab in our DFT code (91 atoms): 265 s on 16 vCPUs (Intel Xeon).", "HSE06 band edges of Sc₄C₃, at listed points and over the zone, in our DFT code (14 atoms): 19 s on 16 vCPUs (Intel Xeon).", "HSE06 band edges of ZrO₂, at listed points and over the zone, in our DFT code (12 atoms): 14 s on 16 vCPUs (AMD EPYC)."]}